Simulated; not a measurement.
{"formula": "SrNb7O9", "space_group": "P4/mmm", "property": "Bader charges", "method": {"name": "r²SCAN, with Bader's analysis of the density", "program": "our DFT code", "known_error": "In our tests on over 100 crystals, our DFT code's and VASP's mean charges of an element differed by 0.01 e in the median, and by about 0.3 e at most, in perchlorates, where our DFT code's match a calculation with all the electrons."}, "notes": ["Sites are numbered by element in the order of the structure's list, and are given only where an element's atoms differ by 0.05 e or more.", "A Bader charge is not an oxidation state: in a salt it's usually smaller, and in an alloy it also counts how the atoms share the space.", "Our own script averages the atoms' charges, and gives any maximum of the density on a bond between two like atoms of a non-metal or metalloid to those atoms.", "Electrons between the atoms, as in an electride, count as an atom's unless the density has a maximum there."], "values": {"mean_charges_e": {"Sr": 1.68, "Nb": 1.46, "O": -1.32}, "charges_of_unlike_sites_e": {"Nb1": 1.39, "Nb2": 1.87, "Nb3": 1.27}, "mean_basin_volumes_Å3": {"Sr": 17.2, "Nb": 12.9, "O": 12.1}}, "structure": {"cell": {"a": 4.19, "c": 12.312}, "sites": [["Sr", "1a", 0, 0, 0], ["Nb", "1d", 0.5, 0.5, 0.5], ["Nb", "2h", 0.5, 0.5, 0.1658], ["Nb", "4i", 0, 0.5, 0.3266], ["O", "1c", 0.5, 0.5, 0], ["O", "2e", 0, 0.5, 0.5], ["O", "2g", 0, 0, 0.3329], ["O", "4i", 0, 0.5, 0.1557]], "relaxed_in": "r²SCAN", "starting_structure": "a guess, made by putting other elements into another crystal's structure, and relaxing or resizing it with learned potentials"}, "ground_state": {"method": "r²SCAN", "program": "our DFT code", "energy_above_hull_meV_per_atom": 0, "magnetic_order": "none"}, "run_times": {"this_property": ["Our DFT code, r²SCAN single point with Bader charges (17 atoms, 392 k-points): 23 s on 4 vCPUs (AMD EPYC)."]}}